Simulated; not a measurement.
{"material": "amorphous Ge₂₁Si₅Te₇₄", "family": "chalcogenide glasses", "design": {"Ge": 21, "As": 0, "Sb": 0, "Si": 5, "Ga": 0, "chalcogens": {"Te": 100}}, "nominal_atomic_percent": {"Ge": 21, "Si": 5, "Te": 74.0}, "method": "One small cell of this glass, which a learned potential quenched from the melt. r²SCAN-D3 in the DFT code relaxed the atoms without spin, in a cell whose volume the potential had set, and HSE06 was run on the result. A gap lies between a cell's highest filled and lowest empty levels at Γ. The gap without tail states leaves about four orbitals per hundred atoms out of each band. The formation energy is from the elements' crystals, with no correction. The quench is many orders of magnitude faster than any real melt's, and the glass has no hydrogen or pores, so a deposited film may be denser or lighter. This composition may crystallise or unmix when it is really melted. In tests r²SCAN-D3 lowered the potential's resting cells by 20 to 75 meV/atom, so the potential's structures are approximate.", "check_against_measurements": "None of these values has been checked against measurements.", "atoms_in_the_cell": {"Ge": 17, "Si": 4, "Te": 59}, "shows_crystalline_order": false, "formation_energy_ev_per_atom": 0.058, "r2scan_gap_ev": 0.531, "r2scan_gap_without_tail_states_ev": 0.918, "hse06_gap_ev": 0.82, "hse06_gap_without_tail_states_ev": 1.267, "relaxation": {"converged": true, "steps": 17, "energy_change_ev": -3.297, "largest_force_left_ev_per_angstrom": 0.053}, "structure_from_the_learned_potential": {"cubic_cell_side_angstrom": 14.168, "positions_angstrom": {"Ge": [[3.212, 13.827, 10.525], [2.385, 7.631, 3.729], [12.133, 6.814, 10.601], [8.472, 9.465, 13.445], [13.861, 0.423, 12.101], [10.469, 9.876, 11.849], [10.638, 1.274, 3.798], [10.366, 2.137, 7.464], [1.662, 6.111, 10.041], [3.312, 13.926, 6.2], [10.808, 6.545, 13.774], [3.43, 4.373, 2.221], [6.949, 13.537, 10.569], [1.979, 13.248, 0.466], [5.411, 12.094, 14.155], [12.745, 8.269, 3.172], [4.745, 8.255, 10.017]], "Si": [[10.765, 13.112, 9.89], [13.093, 14.137, 1.838], [9.454, 5.951, 7.315], [3.866, 11.357, 3.538]], "Te": [[12.423, 8.551, 13.069], [0.449, 1.483, 0.438], [13.24, 0.984, 4.167], [13.936, 4.86, 11.237], [1.316, 12.369, 12.123], [11.507, 5.941, 3.346], [3.504, 4.329, 9.589], [12.293, 4.856, 0.891], [8.572, 12.259, 8.974], [10.834, 9.304, 9.202], [1.046, 4.044, 3.212], [9.05, 7.185, 5.17], [7.014, 4.584, 13.844], [0.767, 8.185, 1.743], [9.653, 0.124, 5.933], [13.913, 11.812, 1.587], [3.158, 9.62, 5.244], [2.221, 13.24, 3.925], [5.466, 6.079, 8.724], [6.307, 8.554, 12.198], [11.012, 12.401, 12.302], [8.762, 7.443, 0.965], [5.596, 1.075, 9.106], [10.998, 10.006, 2.18], [12.503, 3.327, 6.526], [12.53, 11.912, 8.523], [8.033, 0.737, 12.503], [7.195, 8.899, 6.796], [3.679, 10.463, 1.152], [7.464, 1.615, 2.03], [2.36, 2.132, 6.642], [11.937, 5.824, 7.722], [10.61, 0.063, 1.459], [14.149, 14.136, 7.812], [1.215, 5.872, 5.291], [9.127, 3.384, 3.346], [2.525, 8.061, 11.689], [8.394, 7.601, 9.048], [6.424, 2.83, 11.688], [5.251, 11.717, 11.527], [4.735, 6.045, 13.182], [6.231, 12.169, 3.946], [1.636, 1.858, 10.888], [2.287, 12.482, 8.189], [8.286, 3.752, 7.608], [9.954, 5.557, 11.528], [1.098, 7.698, 8.004], [4.861, 2.401, 3.308], [4.641, 3.506, 5.864], [11.044, 1.451, 9.923], [11.023, 11.088, 4.752], [2.938, 3.946, 13.873], [5.072, 10.286, 8.377], [5.873, 13.639, 6.371], [4.594, 6.614, 2.801], [0.826, 9.67, 10.025], [7.822, 11.518, 0.799], [13.061, 9.37, 5.533], [4.521, 0.32, 0.346]]}}, "structure_relaxed_by_dft": {"cubic_cell_side_angstrom": 14.168, "positions_angstrom": {"Ge": [[3.318, 13.67, 10.947], [2.377, 7.82, 3.641], [12.146, 6.672, 10.281], [8.488, 9.626, 13.091], [13.963, 0.193, 12.4], [10.503, 9.842, 11.504], [10.736, 1.123, 3.795], [10.238, 2.042, 7.338], [1.513, 5.978, 10.249], [3.245, 13.923, 6.425], [10.788, 6.652, 13.465], [3.157, 4.372, 2.271], [6.929, 13.716, 10.563], [2.381, 13.248, 0.785], [5.651, 12.316, 14.121], [12.768, 8.439, 2.958], [4.92, 8.285, 10.149]], "Si": [[10.736, 13.015, 9.509], [13.221, 14.09, 2.137], [8.959, 5.706, 7.17], [4.16, 11.451, 3.611]], "Te": [[12.467, 8.463, 12.576], [0.596, 1.332, 0.666], [13.265, 0.878, 4.482], [13.691, 4.726, 11.312], [1.425, 12.169, 12.58], [11.354, 6.208, 3.032], [3.4, 4.409, 9.497], [12.346, 5.13, 0.73], [8.407, 12.319, 8.884], [10.501, 9.183, 8.905], [0.775, 4.344, 3.355], [8.034, 6.555, 5.067], [7.966, 4.098, 0.026], [0.818, 8.174, 1.592], [9.564, 14.123, 5.88], [14.06, 11.716, 2.075], [3.442, 9.601, 5.222], [2.482, 13.326, 3.947], [4.886, 6.421, 8.228], [6.361, 8.259, 12.467], [11.466, 12.241, 11.802], [9.087, 7.921, 0.828], [5.275, 1.089, 9.282], [11.483, 10.545, 1.976], [12.041, 3.506, 6.095], [12.39, 11.77, 7.955], [8.308, 0.947, 12.209], [6.76, 8.689, 6.809], [4.026, 10.603, 1.211], [7.856, 1.844, 1.666], [2.188, 2.116, 6.654], [11.474, 5.865, 7.467], [10.81, 0.113, 1.373], [0.043, 0.031, 8.872], [1.131, 6.233, 5.3], [9.199, 3.268, 3.61], [2.801, 7.863, 11.796], [8.237, 7.419, 9.044], [6.488, 3.218, 12.056], [5.545, 11.639, 11.597], [4.637, 5.603, 13.038], [6.428, 12.342, 4.09], [1.453, 1.647, 10.77], [2.276, 12.441, 8.43], [8.107, 3.46, 7.925], [9.858, 5.513, 11.306], [0.599, 7.68, 8.465], [4.686, 2.524, 3.284], [4.408, 3.512, 5.792], [11.318, 1.305, 9.639], [11.38, 11.332, 5.31], [2.582, 3.992, 13.912], [5.158, 10.394, 8.627], [5.83, 13.757, 6.642], [4.423, 6.578, 2.707], [0.989, 9.725, 10.315], [8.122, 11.707, 0.544], [13.069, 9.032, 5.458], [4.556, 0.521, 14.156]]}}, "run_times": ["a learned potential's quench at 0.5 K/ps in LAMMPS, 4 melts to a run, 4 runs (400 atoms): 5,563 to 5,951 s each on 4 vCPUs (AMD EPYC).", "a learned potential's quench of 6 small cells in LAMMPS (81 atoms): 162 s on 4 vCPUs (AMD EPYC).", "r²SCAN-D3 relaxation, 6 runs (80 to 81 atoms): 363 to 469 s each on 16 vCPUs (Intel Xeon).", "r²SCAN-D3 single point, 6 runs (80 to 81 atoms): 15 to 30 s each on 16 vCPUs (Intel Xeon).", "HSE06 single point, 6 runs (80 to 81 atoms): 40 to 90 s each on 16 vCPUs (Intel Xeon)."]}